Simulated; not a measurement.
{"series": "Wet etching by HO₂⁻, as an oxidant, with 3 further water molecules: Si–SiH₃, with OH or SiH₃ on the centre", "what_changes": "the number of SiH₃ groups on the centre", "about": "These values are gathered from the members' own records, and the series may have further members that aren't given here. A pair of members is compared in the methods that have both. The methods disagree on it if two put it in opposite orders, each by more than any stated margin, and it's otherwise too close to tell if one is within that margin. Signs are counted likewise. A percentage is null where the mean size is within the margin. Agreement between methods doesn't show that they're right.", "quantities": [{"quantity": "the free-energy barrier at 25 °C, in kJ/mol, as the largest rise from the separate reactants, their complex or an intermediate", "methods_and_checks": ["Each cluster is a free molecule, whose name gives the bond that breaks after a dash, or as atoms 1 and 2 of its SMILES, and one step's rate isn't a film's etch rate. The functionals' values are def2-TZVPD single points by PySCF 2.15.1, in SMD water unless another continuum is named, on B3LYP-D4's structures, which a learned potential proposed, and with B3LYP-D4's vibrations. Any CCSD(T) is Psi4 1.11's DLPNO, with MP2's correction to the basis limit and ωB97M-V's solvation. The separate reactants are the cluster alone, and the etchant with its waters, each at 1 mol/L but for water, which is pure. Every method's barrier is along the path whose top is the lowest found by ωB97M-V, though it may start from a minimum beside that path, and every method's highest free energy is on that same path, which needn't be the lowest by the other methods. These calculations missed their check against measurements. ωB97M-V's barriers are 13 kJ/mol (17%) off on average for molecules in water, and order 49 of 53 clearly different pairs rightly, but its differences are about as far off as the measured ones are large. Against films' etch rates it's 27 kJ/mol (30%) off for Si, Ge and their compounds, and 44 (54%) too low for metals' oxides. It orders only 24 of 35 clear pairs of films rightly, and wrongly makes nitride faster than silica in dilute HF, and Ge slower than Si in H₂O₂.", "In our oxidations by peroxides, ωB97M-V is on average 14 kJ/mol (about 12% of the barrier) above CCSD(T) at 100 highest saddles whose O–O is over 1.7 Å, by up to 49, but on average level with it at 292 shorter ones. So a barrier with a long O–O is probably too high, and its choice between two mechanisms with unlike O–O lengths is unreliable.", "The products' complex is the lowest oxidised form that was found, which may lie further steps beyond the last saddle."], "members": [{"member": "Si(SiH₃)(OH)₂–SiH₃", "note": "Oxidation in several steps.", "ωB97M-V": 27.2, "PBE0-D3(BJ)": 39.5, "r²SCAN-D4": 34.3, "LC-ωPBE-D3(BJ)": 47.4, "CCSD(T)": 32.6, "ωB97M-V in C-PCM": 30.4}, {"member": "Si(SiH₃)₂(OH)–SiH₃", "note": "Oxidation in several steps.", "ωB97M-V": 30.6, "PBE0-D3(BJ)": 41.8, "r²SCAN-D4": 37.4, "LC-ωPBE-D3(BJ)": 54.2, "CCSD(T)": 37.2, "ωB97M-V in C-PCM": 30.5}, {"member": "Si(SiH₃)₃–SiH₃", "note": "Oxidation in several steps. Its record lists a doubt.", "ωB97M-V": 50.7, "PBE0-D3(BJ)": 60.2, "LC-ωPBE-D3(BJ)": 86.1, "ωB97M-V in C-PCM": 44.5}]}, {"quantity": "the path's highest free energy above the separate reactants at 25 °C, in kJ/mol", "methods_and_checks": ["Each cluster is a free molecule, whose name gives the bond that breaks after a dash, or as atoms 1 and 2 of its SMILES, and one step's rate isn't a film's etch rate. The functionals' values are def2-TZVPD single points by PySCF 2.15.1, in SMD water unless another continuum is named, on B3LYP-D4's structures, which a learned potential proposed, and with B3LYP-D4's vibrations. Any CCSD(T) is Psi4 1.11's DLPNO, with MP2's correction to the basis limit and ωB97M-V's solvation. The separate reactants are the cluster alone, and the etchant with its waters, each at 1 mol/L but for water, which is pure. Every method's barrier is along the path whose top is the lowest found by ωB97M-V, though it may start from a minimum beside that path, and every method's highest free energy is on that same path, which needn't be the lowest by the other methods. These calculations missed their check against measurements. ωB97M-V's barriers are 13 kJ/mol (17%) off on average for molecules in water, and order 49 of 53 clearly different pairs rightly, but its differences are about as far off as the measured ones are large. Against films' etch rates it's 27 kJ/mol (30%) off for Si, Ge and their compounds, and 44 (54%) too low for metals' oxides. It orders only 24 of 35 clear pairs of films rightly, and wrongly makes nitride faster than silica in dilute HF, and Ge slower than Si in H₂O₂.", "In our oxidations by peroxides, ωB97M-V is on average 14 kJ/mol (about 12% of the barrier) above CCSD(T) at 100 highest saddles whose O–O is over 1.7 Å, by up to 49, but on average level with it at 292 shorter ones. So a barrier with a long O–O is probably too high, and its choice between two mechanisms with unlike O–O lengths is unreliable.", "The products' complex is the lowest oxidised form that was found, which may lie further steps beyond the last saddle."], "members": [{"member": "Si(SiH₃)(OH)₂–SiH₃", "ωB97M-V": 25.7, "PBE0-D3(BJ)": 32.4, "r²SCAN-D4": 23.3, "LC-ωPBE-D3(BJ)": 47.4, "CCSD(T)": 31.7, "ωB97M-V in C-PCM": 22.1}, {"member": "Si(SiH₃)₂(OH)–SiH₃", "ωB97M-V": 29.7, "PBE0-D3(BJ)": 35.8, "r²SCAN-D4": 28.7, "LC-ωPBE-D3(BJ)": 54.2, "CCSD(T)": 35.8, "ωB97M-V in C-PCM": 24.6}, {"member": "Si(SiH₃)₃–SiH₃", "ωB97M-V": 50.7, "PBE0-D3(BJ)": 60.2, "LC-ωPBE-D3(BJ)": 86.1, "ωB97M-V in C-PCM": 44.5}]}]}